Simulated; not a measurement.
{"series": "the In 3d line of In that is bonded to three O and two As at an interface, from that of the In₀.₅Ga₀.₅As there, by the stack", "what_changes": "the stack, and the atom's own place and strain", "about": "These values are gathered from the members' own records, and the series may have further members that aren't given here. A pair of members is compared in the methods that have both. The methods disagree on it if two put it in opposite orders, each by more than any stated margin, and it's otherwise too close to tell if one is within that margin. Signs are counted likewise. A percentage is null where the mean size is within the margin. Agreement between methods doesn't show that they're right.", "quantities": [{"quantity": "its shift, in eV", "methods_and_checks": ["XPS binding energies by ΔSCF in VASP 6.6.1, with plane waves to 420 eV and PAW potentials, in the screened hybrid HSE06, the meta-GGA r²SCAN and the GGA PBEsol, each self-consistent. A binding energy is the total energy with one core electron taken from one atom, less the ground state's, with the atoms held. The valence electrons relax about the hole. The hole is spherical and has no spin, and the other core electrons are frozen, so there are no multiplets, spin–orbit splittings, satellites or widths. The structures were relaxed beforehand in our DFT code's HSE06. The runs have the one k-point (¼, ¼, ¼). The electron leaves the cell, and the hole's periodic images are removed by this study's own solution of Komsa and Pasquarello's model, with the layers' calculated optical permittivities. That leaves a lone hole at its nearest interface, with the thick layer on each side going on for ever, and with any layer of under 8.5 Å between them as it is. No layer has free carriers. Each binding energy is calculated as a difference from the same line in a gas. A shift uses no measured value. The valence edge of In₀.₅Ga₀.₅As is its bulk's, at the layer's middle in the clean stack, in each functional's own bands, and a crystal's includes spin–orbit coupling. Its distance from this cell's last filled level is our DFT code's, with r²SCAN's for PBEsol. A measurement from the Fermi level is higher by that level's height over the edge. Against measurements, this study's HSE06 values (r²SCAN's at metals) were off on average by 0.32 eV (28.4%) in 55 shifts of atoms at interfaces or defects (with the right sign in 50 of the 51 of 0.3 eV or more), 0.33 eV (12.1%) in 16 shifts between layers (with the right sign in 16 of the 16 of 0.3 eV or more) and 0.42 eV (42% of a typical shift of 1 eV) in 38 lines counted from another element's or from a metal's Fermi level. Our marks are 25% with nine right signs in ten for each of the first two groups, and 0.5 eV for the third. By those, the first misses. Without GeO₂'s values, whose miss led us to change Ge's PAW file, the first group was 0.29 eV (26.6%) off, and the first misses. 49 more measured values have no calculated one. A measured peak's assignment to a bonding is itself often inferred, and some were measured on another shell, as Ga's and Ge's 3d. Of the shifts in the first two groups, In's 2 were 0.20 eV (41%) off, too small. As a test of the frozen core, HSE06's shifts between gas molecules were set against all-electron ΔSCF in PySCF: In 3d was, in one shift, within 0.01 eV (1%). Each value is one atom's, in one small model, and atoms of one bonding differ by a few tenths of an eV in a glass. The core is frozen but for the hole."], "members": [{"member": "In1 in a stack of Al₂O₃ on cation-terminated In₀.₅Ga₀.₅As(001), 0.3 Å into the In₀.₅Ga₀.₅As from interface 2", "note": "The disorder of so small a cell leaves a built-in field of about 0.5 V/nm in the film, in HSE06, which shifts its levels with depth.", "HSE06": 0.02, "r²SCAN": 0.0, "PBEsol": -0.06}, {"member": "In99 in a stack of Al₂O₃ on cation-terminated In₀.₅Ga₀.₅As(001), 0.2 Å into the In₀.₅Ga₀.₅As from interface 1", "note": "The disorder of so small a cell leaves a built-in field of about 0.5 V/nm in the film, in HSE06, which shifts its levels with depth.", "HSE06": 0.43, "r²SCAN": 0.37, "PBEsol": 0.22}], "agreement": {"margin": 0.1, "all methods": {"on_each_member's_sign": {"agree": 1, "disagree": 0, "too_close_to_tell": 1}, "on_each_pair's_order": {"agree": 1, "disagree": 0}}, "r²SCAN against HSE06": {"on_each_member's_sign": {"agree": 1, "disagree": 0, "too_close_to_tell": 1}, "on_each_pair's_order": {"agree": 1, "disagree": 0}, "mean_difference": -0.04, "mean_absolute_difference_as_percent_of_the_mean_size": 17.8, "mean_absolute_difference_in_changes_between_members_as_percent_of_their_mean_size": 9.8}, "PBEsol against HSE06": {"on_each_member's_sign": {"agree": 1, "disagree": 0, "too_close_to_tell": 1}, "on_each_pair's_order": {"agree": 1, "disagree": 0}, "mean_difference": -0.145, "mean_absolute_difference_as_percent_of_the_mean_size": 64.4, "mean_absolute_difference_in_changes_between_members_as_percent_of_their_mean_size": 31.7}}}]}